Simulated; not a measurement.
{"series": "Adsorption of BCl3 on F-ended (0001) faces of semiconductors", "what_changes": "the compound", "about": "These values are gathered from the members' own records, and the series may have further members that aren't given here. A pair of members is compared in the methods that have both. The methods disagree on it if two put it in opposite orders, each by more than any stated margin, and it's otherwise too close to tell if one is within that margin. Signs are counted likewise. A percentage is null where the mean size is within the margin. Agreement between methods doesn't show that they're right.", "quantities": [{"quantity": "adsorption energy, in eV", "methods_and_checks": ["Plane-wave PAW DFT, with one adsorbate in a periodic slab's cell. A learned potential proposed the poses, r²SCAN+rVV10 relaxed the best, and the other functionals took its lowest structure, which they relaxed again on metals and left as it was elsewhere, so another form may be lower in them. Each value is for the lowest structure found in which the adsorbate stays whole, counted from the clean slab and the free adsorbate, and is negative for binding. A member that reacted in every start, or in effect in its lowest structure, is missing. Reactions weren't searched for and no barrier was calculated, so a member with no remark on a lower product may be only metastable too. Members can also differ in their cell, as each one's coverage shows, and unlike surfaces in their slab's thickness and in how fully they're ended."], "members": [{"member": "AlN(0001), with three F for every four top Al atoms", "note": "1.0 per nm²; B bonded to the surface's F at 1.46 Å, with 5 Al–F bonds of the slab opened; its class is unchecked against measurements", "r²SCAN+rVV10": -2.12, "rev-vdW-DF2": -1.72, "RPBE-D3": -1.7, "HSE06-D3": -2.27, "ωB97M-V": -2.01}, {"member": "GaN(0001), with three F for every four top Ga atoms", "note": "1.0 per nm²; B bonded to the surface's F at 1.41 Å, with 4 Ga–F bonds of the slab opened; its class is unchecked against measurements", "r²SCAN+rVV10": -1.96, "rev-vdW-DF2": -1.56, "RPBE-D3": -1.28, "HSE06-D3": -1.94, "ωB97M-V": -1.95}, {"member": "fluorinated wurtzite ZnO(0001), with 5.6 bridging F per nm²", "note": "0.9 per nm²; B bonded to the surface's F at 1.40 Å, with 4 Zn–F bonds of the slab opened; its class is unchecked against measurements", "r²SCAN+rVV10": -2.3, "rev-vdW-DF2": -1.95, "RPBE-D3": -1.83, "HSE06-D3": -2.38, "ωB97M-V": -2.25}], "agreement": {"margin": 0.05, "all methods": {"on_each_member's_sign": {"agree": 3, "disagree": 0}, "on_each_pair's_order": {"agree": 3, "disagree": 0}}, "rev-vdW-DF2 against r²SCAN+rVV10": {"on_each_member's_sign": {"agree": 3, "disagree": 0}, "on_each_pair's_order": {"agree": 3, "disagree": 0}, "mean_difference": 0.383, "mean_absolute_difference_as_percent_of_the_mean_size": 18.0, "mean_absolute_difference_in_changes_between_members_as_percent_of_their_mean_size": 14.7}, "RPBE-D3 against r²SCAN+rVV10": {"on_each_member's_sign": {"agree": 3, "disagree": 0}, "on_each_pair's_order": {"agree": 3, "disagree": 0}, "mean_difference": 0.523, "mean_absolute_difference_as_percent_of_the_mean_size": 24.6, "mean_absolute_difference_in_changes_between_members_as_percent_of_their_mean_size": 76.5}, "HSE06-D3 against r²SCAN+rVV10": {"on_each_member's_sign": {"agree": 3, "disagree": 0}, "on_each_pair's_order": {"agree": 3, "disagree": 0}, "mean_difference": -0.07, "mean_absolute_difference_as_percent_of_the_mean_size": 3.9, "mean_absolute_difference_in_changes_between_members_as_percent_of_their_mean_size": 50.0}, "ωB97M-V against r²SCAN+rVV10": {"on_each_member's_sign": {"agree": 3, "disagree": 0}, "on_each_pair's_order": {"agree": 3, "disagree": 0}, "mean_difference": 0.0567, "mean_absolute_difference_as_percent_of_the_mean_size": 2.7, "mean_absolute_difference_in_changes_between_members_as_percent_of_their_mean_size": 29.4}}}]}